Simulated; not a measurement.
{"formula": "Ra2EuB6O12", "space_group": "R-3", "property": "Bader charges", "method": {"name": "r²SCAN, with Bader's analysis of the density", "program": "our DFT code", "known_error": "In our tests on over 100 crystals, our DFT code's and VASP's mean charges of an element differed by 0.01 e in the median, and by about 0.3 e at most, in perchlorates, where our DFT code's match a calculation with all the electrons."}, "notes": ["Sites are numbered by element in the order of the structure's list, and are given only where an element's atoms differ by 0.05 e or more.", "A Bader charge is not an oxidation state: in a salt it's usually smaller, and in an alloy it also counts how the atoms share the space.", "Our own script averages the atoms' charges, and gives any maximum of the density on a bond between two like atoms of a non-metal or metalloid to those atoms.", "Electrons between the atoms, as in an electride, count as an atom's unless the density has a maximum there.", "The values leave out spin–orbit coupling.", "The remaining notes are on the crystal's structure and ground state.", "Nearly all the compounds of Ra from which the hull is built are copies of like elements' compounds, so a missing competing phase is likelier than usual.", "r²SCAN can make the volume of a compound of divalent Eu 5% too small.", "r²SCAN can choose the wrong magnetic order in a metal."], "caution": "The crystal's structure or ground state is in some doubt; see the notes after the results.", "structure": {"cell": {"a": 7.333, "c": 18.479}, "sites": [["Ra", "6c", 0, 0, 0.2084], ["Eu", "3a", 0, 0, 0], ["B", "18f", 0.0444, 0.2131, 0.5816], ["O", "18f", 0.0059, 0.7478, 0.0895], ["O", "18f", 0.0425, 0.2058, 0.4163]], "relaxed_in": "r²SCAN", "starting_structure": "a guess, made by putting other elements into another crystal's structure, with its cell estimated from like compounds, by learned potentials and a fit to DFT's volumes"}, "values": {"mean_charges_e": {"Ra": 1.72, "Eu": 1.67, "B": 2.41, "O": -1.63}, "charges_of_unlike_sites_e": {"O1": -1.6, "O2": -1.66}, "mean_basin_volumes_Å3": {"Ra": 28.9, "Eu": 18.8, "B": 1.7, "O": 16.7}}, "ground_state": {"method": "r²SCAN", "program": "our DFT code", "energy_above_hull_meV_per_atom": 0, "magnetic_order": "ferromagnetic", "kind_of_order_is_decided_in_this_method": false}, "notes_on_the_results": {"notes": ["The remaining notes are on the crystal's structure and ground state.", "The magnetic order is undecided, since the lowest states are too close to rank with confidence. The spins lie 7.3 Å or more apart and hardly couple, so they would be paramagnetic at all but the lowest temperatures.", "r²SCAN puts europium's filled 4f states too high, which often closes a gap, and then makes its magnetic order unreliable. In that functional the crystal's electrons nearly fill whole bands, so the real one may well be a semiconductor.", "Spin–orbit coupling takes the ground state's density of states at the Fermi level from 0.05 to 0.49 per eV per atom."]}, "run_times": {"this_property": ["Our DFT code, r²SCAN single point with Bader charges (21 atoms, 7×7×7 k-mesh, spin-polarised): 26 s on 16 vCPUs (AMD EPYC)."]}}